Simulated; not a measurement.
{"series": "Reactions of MoOCl4 in the gas: exchange at Mo–Cl", "what_changes": "the other molecule", "about": "These values are gathered from the members' own records, and the series may have further members that aren't given here. A pair of members is compared in the methods that have both. The methods disagree on it if two put it in opposite orders, each by more than any stated margin, and it's otherwise too close to tell if one is within that margin. Signs are counted likewise. A percentage is null where the mean size is within the margin. Agreement between methods doesn't show that they're right.", "quantities": [{"quantity": "the reaction's enthalpy at 298 K, in kJ/mol", "methods_and_checks": ["Single points in def2-TZVPD in PySCF, on ωB97X-D3(BJ) structures (or in a few cases ωB97X-V's) that the learned potential OrbMol-v2 proposed, with harmonic thermal terms. Each is one reaction of free molecules in the gas, which was listed by rule, and the pair may react faster in another way. Against measurements on small molecules, ωB97M-V missed three of our five marks. Its reaction enthalpies are off by 7 kJ/mol on average (8%) in 27 cases with no transition metal, which passed, and by 20 (24%) in 14 with one, which missed. Its 16 rates of abstraction are off threefold on average, which passed. Its 12 other rates are off twentyfold, and their changes between like cases by 106%, which missed. The worst are its only two of transition metals: Ti(NMe2)4 with NH3 is ten million times too slow, for no known reason, and Fe(CO)4 with H2, which changes spin, 20,000 times too fast. Its 20 activation energies are off by 7 kJ/mol (42%), which missed. In that order CCSD(T), which lacks that Ti case, is off by 6%, 16%, elevenfold, eightfold and 21%. Four more cases have no calculated rate. Nearly all the rates are of silanes and germanes, and none is of Mo, W, Ru, Rh or Ir, nor of an exchange between centres, a silylation, an addition to an oxo or a transfer of O."], "members": [{"member": "MoOCl4 + (CH3)2NNH2 → MoO(CH3N(CH3)NH)Cl3 + HCl", "note": "Its own record has doubts.", "ωB97M-V": -75.9, "PW6B95-D3(BJ)": -66.7, "PBE0-D3(BJ)": -64.9, "r²SCAN-D4": -55.7}, {"member": "MoOCl4 + (CH3)3CNH2 → MoO((CH3)3CNH)Cl3 + HCl", "ωB97M-V": -37.5, "PW6B95-D3(BJ)": -30.3, "PBE0-D3(BJ)": -30.0, "r²SCAN-D4": -20.3}, {"member": "MoOCl4 + Al(C2H5)3 → MoO(C2H5)Cl3 + Al(C2H5)2Cl", "note": "Its own record has doubts.", "ωB97M-V": -114.1, "PW6B95-D3(BJ)": -105.0, "PBE0-D3(BJ)": -103.3, "r²SCAN-D4": -95.3}, {"member": "MoOCl4 + Al(CH3)3 → MoO(CH3)Cl3 + Al(CH3)2Cl", "note": "Its own record has doubts.", "ωB97M-V": -93.7, "PW6B95-D3(BJ)": -83.3, "PBE0-D3(BJ)": -82.5, "r²SCAN-D4": -74.8}, {"member": "MoOCl4 + Al(N(CH3)2)3 → MoO(N(CH3)2)Cl3 + Al(N(CH3)2)2Cl", "note": "Its own record has doubts.", "ωB97M-V": -130.0, "PW6B95-D3(BJ)": -121.0, "PBE0-D3(BJ)": -125.6, "r²SCAN-D4": -119.1}, {"member": "MoOCl4 + AlH(CH3)2 → MoH(O)Cl3 + Al(CH3)2Cl", "note": "Its own record has doubts.", "ωB97M-V": -132.4, "PW6B95-D3(BJ)": -117.0, "PBE0-D3(BJ)": -119.1, "r²SCAN-D4": -107.9}, {"member": "MoOCl4 + AlH3 → MoH(O)Cl3 + AlH2Cl", "note": "Its own record has doubts.", "ωB97M-V": -123.0, "PW6B95-D3(BJ)": -107.9, "PBE0-D3(BJ)": -109.5, "r²SCAN-D4": -98.9}, {"member": "MoOCl4 + AlI3 → MoOCl3I + AlClI2", "note": "Its own record has doubts.", "ωB97M-V": -10.3, "PW6B95-D3(BJ)": -13.0, "PBE0-D3(BJ)": -10.1, "r²SCAN-D4": -9.3}, {"member": "MoOCl4 + BH3 → MoH(O)Cl3 + BH2Cl", "note": "Its own record has doubts.", "ωB97M-V": -58.8, "PW6B95-D3(BJ)": -46.2, "PBE0-D3(BJ)": -49.3, "r²SCAN-D4": -34.9}, {"member": "MoOCl4 + CH3C(O)OH → MoO(CH3C(O)O)Cl3 + HCl", "note": "Its own record has doubts.", "ωB97M-V": -15.2, "PW6B95-D3(BJ)": -7.3, "PBE0-D3(BJ)": -1.7, "r²SCAN-D4": -11.7}, {"member": "MoOCl4 + CH3CH(CH3)OH → MoO(CH3CH(CH3)O)Cl3 + HCl", "ωB97M-V": -47.3, "PW6B95-D3(BJ)": -39.5, "PBE0-D3(BJ)": -38.6, "r²SCAN-D4": -41.7}, {"member": "MoOCl4 + CH3CH2OH → MoO(CH3CH2O)Cl3 + HCl", "ωB97M-V": -44.6, "PW6B95-D3(BJ)": -36.6, "PBE0-D3(BJ)": -35.9, "r²SCAN-D4": -40.0}, {"member": "MoOCl4 + CH3OH → MoO(CH3O)Cl3 + HCl", "ωB97M-V": -42.2, "PW6B95-D3(BJ)": -33.6, "PBE0-D3(BJ)": -33.7, "r²SCAN-D4": -39.5}, {"member": "MoOCl4 + CH3SH → MoO(CH3S)Cl3 + HCl", "ωB97M-V": -6.5, "PW6B95-D3(BJ)": -11.4, "PBE0-D3(BJ)": -12.9, "r²SCAN-D4": -7.1}, {"member": "MoOCl4 + Ga(CH3)3 → MoO(CH3)Cl3 + Ga(CH3)2Cl", "note": "Its own record has doubts.", "ωB97M-V": -71.2, "PW6B95-D3(BJ)": -62.5, "PBE0-D3(BJ)": -61.6, "r²SCAN-D4": -53.4}, {"member": "MoOCl4 + GeH4 → MoH(O)Cl3 + GeH3Cl", "ωB97M-V": -25.5, "PW6B95-D3(BJ)": -11.0, "PBE0-D3(BJ)": -12.7, "r²SCAN-D4": 3.1}, {"member": "MoOCl4 + H2O2 → MoO(OOH)Cl3 + HCl", "ωB97M-V": -19.7, "PW6B95-D3(BJ)": -12.0, "PBE0-D3(BJ)": -9.8, "r²SCAN-D4": -23.2}, {"member": "MoOCl4 + HBr → MoOBrCl3 + HCl", "ωB97M-V": -2.7, "PW6B95-D3(BJ)": -5.7, "PBE0-D3(BJ)": -5.4, "r²SCAN-D4": -2.4}, {"member": "MoOCl4 + HCOOH → MoO(HCOO)Cl3 + HCl", "note": "Its own record has doubts.", "ωB97M-V": -3.5, "PW6B95-D3(BJ)": 4.2, "PBE0-D3(BJ)": 10.1, "r²SCAN-D4": -0.3}, {"member": "MoOCl4 + HI → MoOCl3I + HCl", "ωB97M-V": 1.8, "PW6B95-D3(BJ)": -5.0, "PBE0-D3(BJ)": -4.5, "r²SCAN-D4": 2.5}, {"member": "MoOCl4 + HN(CH3)2 → MoO(N(CH3)2)Cl3 + HCl", "ωB97M-V": -49.3, "PW6B95-D3(BJ)": -39.0, "PBE0-D3(BJ)": -41.9, "r²SCAN-D4": -36.6}, {"member": "MoOCl4 + In(CH3)3 → MoO(CH3)Cl3 + In(CH3)2Cl", "note": "Its own record has doubts.", "ωB97M-V": -82.8, "PW6B95-D3(BJ)": -75.1, "PBE0-D3(BJ)": -74.1, "r²SCAN-D4": -67.7}, {"member": "MoOCl4 + N2H4 → MoO(NH2NH)Cl3 + HCl", "note": "Its own record has doubts.", "ωB97M-V": -63.8, "PW6B95-D3(BJ)": -53.9, "PBE0-D3(BJ)": -54.4, "r²SCAN-D4": -47.6}, {"member": "MoOCl4 + PH3 → MoO(PH2)Cl3 + HCl", "ωB97M-V": 22.7, "PW6B95-D3(BJ)": 28.4, "PBE0-D3(BJ)": 25.6, "r²SCAN-D4": 42.9}, {"member": "MoOCl4 + Si2Cl6 → MoO(SiCl3)Cl3 + SiCl4", "ωB97M-V": -68.7, "PW6B95-D3(BJ)": -53.3, "PBE0-D3(BJ)": -47.3, "r²SCAN-D4": -32.1}, {"member": "MoOCl4 + Si2H6 → MoH(O)Cl3 + SiH3SiH2Cl", "note": "Its own record has doubts.", "ωB97M-V": -45.7, "PW6B95-D3(BJ)": -29.8, "PBE0-D3(BJ)": -32.1, "r²SCAN-D4": -17.4}, {"member": "MoOCl4 + Si2H6 → MoO(SiH3)Cl3 + SiH3Cl", "ωB97M-V": -81.1, "PW6B95-D3(BJ)": -61.5, "PBE0-D3(BJ)": -54.8, "r²SCAN-D4": -34.5}, {"member": "MoOCl4 + SiH(CH3)3 → MoH(O)Cl3 + SiCl(CH3)3", "ωB97M-V": -75.8, "PW6B95-D3(BJ)": -58.1, "PBE0-D3(BJ)": -61.5, "r²SCAN-D4": -48.0}, {"member": "MoOCl4 + SiH2Cl2 → MoH(O)Cl3 + SiHCl3", "ωB97M-V": -54.8, "PW6B95-D3(BJ)": -38.1, "PBE0-D3(BJ)": -40.9, "r²SCAN-D4": -28.1}, {"member": "MoOCl4 + SiH2Cl2 → MoO(SiHCl2)Cl3 + HCl", "ωB97M-V": 12.7, "PW6B95-D3(BJ)": 23.0, "PBE0-D3(BJ)": 21.0, "r²SCAN-D4": 48.3}, {"member": "MoOCl4 + SiH2I2 → MoOCl3I + SiH2ClI", "ωB97M-V": -13.8, "PW6B95-D3(BJ)": -17.0, "PBE0-D3(BJ)": -13.6, "r²SCAN-D4": -11.6}, {"member": "MoOCl4 + SiH3N(CH3)2 → MoO(N(CH3)2)Cl3 + SiH3Cl", "ωB97M-V": -88.9, "PW6B95-D3(BJ)": -81.2, "PBE0-D3(BJ)": -83.9, "r²SCAN-D4": -78.9}, {"member": "MoOCl4 + SiH4 → MoO(SiH3)Cl3 + HCl", "ωB97M-V": 11.7, "PW6B95-D3(BJ)": 25.5, "PBE0-D3(BJ)": 23.1, "r²SCAN-D4": 51.0}, {"member": "MoOCl4 + SiHCl3 → MoO(SiCl3)Cl3 + HCl", "ωB97M-V": 26.3, "PW6B95-D3(BJ)": 33.8, "PBE0-D3(BJ)": 31.6, "r²SCAN-D4": 57.3}, {"member": "MoOCl4 + Zn(C2H5)2 → MoO(C2H5)Cl3 + Zn(C2H5)Cl", "note": "Its own record has doubts.", "ωB97M-V": -101.6, "PW6B95-D3(BJ)": -92.8, "PBE0-D3(BJ)": -91.6, "r²SCAN-D4": -80.7}], "agreement": {"margin": 4.0, "all methods": {"on_each_member's_sign": {"agree": 30, "disagree": 0, "too_close_to_tell": 5}, "on_each_pair's_order": {"agree": 517, "disagree": 34, "too_close_to_tell": 44}}, "PW6B95-D3(BJ) against ωB97M-V": {"on_each_member's_sign": {"agree": 32, "disagree": 0, "too_close_to_tell": 3}, "on_each_pair's_order": {"agree": 547, "disagree": 7, "too_close_to_tell": 41}, "mean_difference": 8.72, "mean_absolute_difference_as_percent_of_the_mean_size": 18.7, "mean_absolute_difference_in_changes_between_members_as_percent_of_their_mean_size": 13.3}, "PBE0-D3(BJ) against ωB97M-V": {"on_each_member's_sign": {"agree": 31, "disagree": 0, "too_close_to_tell": 4}, "on_each_pair's_order": {"agree": 547, "disagree": 7, "too_close_to_tell": 41}, "mean_difference": 8.84, "mean_absolute_difference_as_percent_of_the_mean_size": 18.3, "mean_absolute_difference_in_changes_between_members_as_percent_of_their_mean_size": 13.8}, "r²SCAN-D4 against ωB97M-V": {"on_each_member's_sign": {"agree": 31, "disagree": 0, "too_close_to_tell": 4}, "on_each_pair's_order": {"agree": 526, "disagree": 30, "too_close_to_tell": 39}, "mean_difference": 16.9, "mean_absolute_difference_as_percent_of_the_mean_size": 32.3, "mean_absolute_difference_in_changes_between_members_as_percent_of_their_mean_size": 29.0}}}, {"quantity": "the enthalpy of the fastest path's highest saddle over the free reactants at 298 K, in kJ/mol", "methods_and_checks": ["Single points in def2-TZVPD in PySCF, on ωB97X-D3(BJ) structures (or in a few cases ωB97X-V's) that the learned potential OrbMol-v2 proposed, with harmonic thermal terms. Each is one reaction of free molecules in the gas, which was listed by rule, and the pair may react faster in another way. Against measurements on small molecules, ωB97M-V missed three of our five marks. Its reaction enthalpies are off by 7 kJ/mol on average (8%) in 27 cases with no transition metal, which passed, and by 20 (24%) in 14 with one, which missed. Its 16 rates of abstraction are off threefold on average, which passed. Its 12 other rates are off twentyfold, and their changes between like cases by 106%, which missed. The worst are its only two of transition metals: Ti(NMe2)4 with NH3 is ten million times too slow, for no known reason, and Fe(CO)4 with H2, which changes spin, 20,000 times too fast. Its 20 activation energies are off by 7 kJ/mol (42%), which missed. In that order CCSD(T), which lacks that Ti case, is off by 6%, 16%, elevenfold, eightfold and 21%. Four more cases have no calculated rate. Nearly all the rates are of silanes and germanes, and none is of Mo, W, Ru, Rh or Ir, nor of an exchange between centres, a silylation, an addition to an oxo or a transfer of O."], "members": [{"member": "MoOCl4 + (CH3)2NNH2 → MoO(CH3N(CH3)NH)Cl3 + HCl", "note": "Its own record has doubts.", "ωB97M-V": -56.8, "PW6B95-D3(BJ)": -46.1, "PBE0-D3(BJ)": -51.1, "r²SCAN-D4": -50.2}, {"member": "MoOCl4 + (CH3)3CNH2 → MoO((CH3)3CNH)Cl3 + HCl", "ωB97M-V": 22.8, "PW6B95-D3(BJ)": 24.3, "PBE0-D3(BJ)": 16.4, "r²SCAN-D4": 17.5}, {"member": "MoOCl4 + Al(C2H5)3 → MoO(C2H5)Cl3 + Al(C2H5)2Cl", "note": "Its own record has doubts.", "ωB97M-V": -40.0, "PW6B95-D3(BJ)": -45.1, "PBE0-D3(BJ)": -38.0, "r²SCAN-D4": -31.9}, {"member": "MoOCl4 + Al(CH3)3 → MoO(CH3)Cl3 + Al(CH3)2Cl", "note": "Its own record has doubts.", "ωB97M-V": -41.6, "PW6B95-D3(BJ)": -45.5, "PBE0-D3(BJ)": -41.4, "r²SCAN-D4": -36.1}, {"member": "MoOCl4 + Al(N(CH3)2)3 → MoO(N(CH3)2)Cl3 + Al(N(CH3)2)2Cl", "note": "Its own record has doubts.", "ωB97M-V": -89.4, "PW6B95-D3(BJ)": -97.4, "PBE0-D3(BJ)": -91.8, "r²SCAN-D4": -99.2}, {"member": "MoOCl4 + AlH(CH3)2 → MoH(O)Cl3 + Al(CH3)2Cl", "note": "Its own record has doubts.", "ωB97M-V": -109.9, "PW6B95-D3(BJ)": -114.1, "PBE0-D3(BJ)": -112.1, "r²SCAN-D4": -108.4}, {"member": "MoOCl4 + AlH3 → MoH(O)Cl3 + AlH2Cl", "note": "Its own record has doubts.", "ωB97M-V": -94.1, "PW6B95-D3(BJ)": -96.8, "PBE0-D3(BJ)": -93.0, "r²SCAN-D4": -88.9}, {"member": "MoOCl4 + AlI3 → MoOCl3I + AlClI2", "note": "Its own record has doubts.", "ωB97M-V": -40.2, "PW6B95-D3(BJ)": -50.1, "PBE0-D3(BJ)": -45.4, "r²SCAN-D4": -33.7}, {"member": "MoOCl4 + CH3C(O)OH → MoO(CH3C(O)O)Cl3 + HCl", "note": "Its own record has doubts.", "ωB97M-V": -16.5, "PW6B95-D3(BJ)": -10.6, "PBE0-D3(BJ)": -10.0, "r²SCAN-D4": -15.1}, {"member": "MoOCl4 + CH3CH(CH3)OH → MoO(CH3CH(CH3)O)Cl3 + HCl", "ωB97M-V": -6.7, "PW6B95-D3(BJ)": -2.9, "PBE0-D3(BJ)": -9.2, "r²SCAN-D4": -18.4}, {"member": "MoOCl4 + CH3CH2OH → MoO(CH3CH2O)Cl3 + HCl", "ωB97M-V": -3.2, "PW6B95-D3(BJ)": 0.4, "PBE0-D3(BJ)": -5.4, "r²SCAN-D4": -15.2}, {"member": "MoOCl4 + CH3OH → MoO(CH3O)Cl3 + HCl", "ωB97M-V": 1.6, "PW6B95-D3(BJ)": 6.4, "PBE0-D3(BJ)": -0.3, "r²SCAN-D4": -11.0}, {"member": "MoOCl4 + CH3SH → MoO(CH3S)Cl3 + HCl", "ωB97M-V": 13.4, "PW6B95-D3(BJ)": 6.4, "PBE0-D3(BJ)": -2.6, "r²SCAN-D4": -0.4}, {"member": "MoOCl4 + Ga(CH3)3 → MoO(CH3)Cl3 + Ga(CH3)2Cl", "note": "Its own record has doubts.", "ωB97M-V": -8.4, "PW6B95-D3(BJ)": -11.1, "PBE0-D3(BJ)": -6.8, "r²SCAN-D4": -4.5}, {"member": "MoOCl4 + GeH4 → MoH(O)Cl3 + GeH3Cl", "ωB97M-V": 85.1, "PW6B95-D3(BJ)": 81.6, "PBE0-D3(BJ)": 83.0, "r²SCAN-D4": 92.8}, {"member": "MoOCl4 + H2O2 → MoO(OOH)Cl3 + HCl", "ωB97M-V": 21.6, "PW6B95-D3(BJ)": 24.8, "PBE0-D3(BJ)": 17.7, "r²SCAN-D4": 2.6}, {"member": "MoOCl4 + HBr → MoOBrCl3 + HCl", "ωB97M-V": 38.7, "PW6B95-D3(BJ)": 32.1, "PBE0-D3(BJ)": 26.2, "r²SCAN-D4": 25.7}, {"member": "MoOCl4 + HCOOH → MoO(HCOO)Cl3 + HCl", "note": "Its own record has doubts.", "ωB97M-V": -10.6, "PW6B95-D3(BJ)": -3.9, "PBE0-D3(BJ)": -2.8, "r²SCAN-D4": -8.6}, {"member": "MoOCl4 + HI → MoOCl3I + HCl", "ωB97M-V": 54.5, "PW6B95-D3(BJ)": 42.3, "PBE0-D3(BJ)": 40.1, "r²SCAN-D4": 43.3}, {"member": "MoOCl4 + HN(CH3)2 → MoO(N(CH3)2)Cl3 + HCl", "ωB97M-V": 23.4, "PW6B95-D3(BJ)": 24.2, "PBE0-D3(BJ)": 16.5, "r²SCAN-D4": 11.8}, {"member": "MoOCl4 + In(CH3)3 → MoO(CH3)Cl3 + In(CH3)2Cl", "note": "Its own record has doubts.", "ωB97M-V": -19.0, "PW6B95-D3(BJ)": -22.1, "PBE0-D3(BJ)": -16.6, "r²SCAN-D4": -17.1}, {"member": "MoOCl4 + N2H4 → MoO(NH2NH)Cl3 + HCl", "note": "Its own record has doubts.", "ωB97M-V": -41.9, "PW6B95-D3(BJ)": -30.3, "PBE0-D3(BJ)": -37.7, "r²SCAN-D4": -38.1}, {"member": "MoOCl4 + PH3 → MoO(PH2)Cl3 + HCl", "ωB97M-V": 58.0, "PW6B95-D3(BJ)": 53.9, "PBE0-D3(BJ)": 41.7, "r²SCAN-D4": 53.8}, {"member": "MoOCl4 + Si2Cl6 → MoO(SiCl3)Cl3 + SiCl4", "ωB97M-V": 185.0, "PW6B95-D3(BJ)": 162.8, "PBE0-D3(BJ)": 176.9, "r²SCAN-D4": 185.1}, {"member": "MoOCl4 + Si2H6 → MoH(O)Cl3 + SiH3SiH2Cl", "note": "Its own record has doubts.", "ωB97M-V": 67.5, "PW6B95-D3(BJ)": 62.1, "PBE0-D3(BJ)": 64.6, "r²SCAN-D4": 76.2}, {"member": "MoOCl4 + SiH(CH3)3 → MoH(O)Cl3 + SiCl(CH3)3", "ωB97M-V": 41.8, "PW6B95-D3(BJ)": 39.7, "PBE0-D3(BJ)": 40.4, "r²SCAN-D4": 50.7}, {"member": "MoOCl4 + SiH2Cl2 → MoH(O)Cl3 + SiHCl3", "ωB97M-V": 68.1, "PW6B95-D3(BJ)": 59.1, "PBE0-D3(BJ)": 60.2, "r²SCAN-D4": 70.1}, {"member": "MoOCl4 + SiH2Cl2 → MoO(SiHCl2)Cl3 + HCl", "ωB97M-V": 132.6, "PW6B95-D3(BJ)": 121.8, "PBE0-D3(BJ)": 113.0, "r²SCAN-D4": 119.6}, {"member": "MoOCl4 + SiH2I2 → MoOCl3I + SiH2ClI", "ωB97M-V": 69.5, "PW6B95-D3(BJ)": 55.2, "PBE0-D3(BJ)": 60.9, "r²SCAN-D4": 75.5}, {"member": "MoOCl4 + SiH3N(CH3)2 → MoO(N(CH3)2)Cl3 + SiH3Cl", "ωB97M-V": 16.7, "PW6B95-D3(BJ)": 7.0, "PBE0-D3(BJ)": 15.6, "r²SCAN-D4": 19.8}, {"member": "MoOCl4 + SiH4 → MoO(SiH3)Cl3 + HCl", "ωB97M-V": 118.4, "PW6B95-D3(BJ)": 111.0, "PBE0-D3(BJ)": 102.5, "r²SCAN-D4": 110.4}, {"member": "MoOCl4 + SiHCl3 → MoO(SiCl3)Cl3 + HCl", "ωB97M-V": 140.9, "PW6B95-D3(BJ)": 128.6, "PBE0-D3(BJ)": 121.0, "r²SCAN-D4": 127.3}, {"member": "MoOCl4 + Zn(C2H5)2 → MoO(C2H5)Cl3 + Zn(C2H5)Cl", "note": "Its own record has doubts.", "ωB97M-V": -19.9, "PW6B95-D3(BJ)": -31.0, "PBE0-D3(BJ)": -24.9, "r²SCAN-D4": -31.2}], "agreement": {"margin": 4.0, "all methods": {"on_each_member's_sign": {"agree": 27, "disagree": 1, "too_close_to_tell": 5}, "on_each_pair's_order": {"agree": 479, "disagree": 11, "too_close_to_tell": 38}}, "PW6B95-D3(BJ) against ωB97M-V": {"on_each_member's_sign": {"agree": 29, "disagree": 0, "too_close_to_tell": 4}, "on_each_pair's_order": {"agree": 496, "disagree": 0, "too_close_to_tell": 32}, "mean_difference": -3.78, "mean_absolute_difference_as_percent_of_the_mean_size": 13.1, "mean_absolute_difference_in_changes_between_members_as_percent_of_their_mean_size": 11.0}, "PBE0-D3(BJ) against ωB97M-V": {"on_each_member's_sign": {"agree": 29, "disagree": 0, "too_close_to_tell": 4}, "on_each_pair's_order": {"agree": 492, "disagree": 0, "too_close_to_tell": 36}, "mean_difference": -4.66, "mean_absolute_difference_as_percent_of_the_mean_size": 12.3, "mean_absolute_difference_in_changes_between_members_as_percent_of_their_mean_size": 10.9}, "r²SCAN-D4 against ωB97M-V": {"on_each_member's_sign": {"agree": 29, "disagree": 0, "too_close_to_tell": 4}, "on_each_pair's_order": {"agree": 489, "disagree": 7, "too_close_to_tell": 32}, "mean_difference": -2.64, "mean_absolute_difference_as_percent_of_the_mean_size": 14.4, "mean_absolute_difference_in_changes_between_members_as_percent_of_their_mean_size": 12.8}}}]}